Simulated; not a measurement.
{"formula": "NaSeF5", "space_group": "Pnma", "property": "Bader charges", "method": {"name": "r²SCAN, with Bader's analysis of the density", "program": "our DFT code", "known_error": "In our tests on over 100 crystals, our DFT code's and VASP's mean charges of an element differed by 0.01 e in the median, and by about 0.3 e at most, in perchlorates, where our DFT code's match a calculation with all the electrons."}, "notes": ["Sites are numbered by element in the order of the structure's list, and are given only where an element's atoms differ by 0.05 e or more.", "A Bader charge is not an oxidation state: in a salt it's usually smaller, and in an alloy it also counts how the atoms share the space.", "Our own script averages the atoms' charges, and gives any maximum of the density on a bond between two like atoms of a non-metal or metalloid to those atoms.", "The remaining notes are on the crystal's structure and ground state.", "The gap of a halide in r²SCAN is typically 25 to 35% too narrow, by our tests."], "values": {"mean_charges_e": {"Na": 0.92, "Se": 2.44, "F": -0.67}, "charges_of_unlike_sites_e": {"F1": -0.63, "F2": -0.67, "F3": -0.7}, "mean_basin_volumes_Å3": {"Na": 8.3, "Se": 13.1, "F": 15.6}}, "structure": {"cell": {"a": 9.824, "b": 5.753, "c": 7.228}, "sites": [["Na", "4c", 0.0036, 0.25, 0.1689], ["Se", "4c", 0.2695, 0.25, 0.8684], ["F", "4c", 0.3114, 0.25, 0.1023], ["F", "8d", 0.1003, 0.5259, 0.3522], ["F", "8d", 0.1405, 0.0257, 0.9488]], "relaxed_in": "r²SCAN", "starting_structure": "a guess, made by putting other elements into another crystal's structure, and relaxing or resizing it with learned potentials"}, "ground_state": {"method": "r²SCAN", "program": "our DFT code", "energy_above_hull_meV_per_atom": 0, "magnetic_order": "none"}, "notes_on_the_results": {"notes": ["The basins leave out 3% of the cell, where the density is under 0.001 electrons per bohr³."]}, "run_times": {"this_property": ["Our DFT code, r²SCAN single point with Bader charges (28 atoms, 90 k-points): 22 s on 16 vCPUs (Intel Xeon)."]}}